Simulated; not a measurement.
{"series": "Wet etching by OH⁻ with N(CH₃)₄⁺, with 3 further water molecules: MH₃–M′H₃", "what_changes": "the elements M and M′", "about": "These values are gathered from the members' own records, and the series may have further members that aren't given here. A pair of members is compared in the methods that have both. The methods disagree on it if two put it in opposite orders, each by more than any stated margin, and it's otherwise too close to tell if one is within that margin. Signs are counted likewise. A percentage is null where the mean size is within the margin. Agreement between methods doesn't show that they're right.", "quantities": [{"quantity": "the free-energy barrier at 25 °C, in kJ/mol, as the largest rise from the separate reactants, their complex or an intermediate", "methods_and_checks": ["Each cluster is a free molecule, whose name gives the bond that breaks after a dash, or as atoms 1 and 2 of its SMILES, and one step's rate isn't a film's etch rate. The functionals' values are def2-TZVPD single points by PySCF 2.15.1, in SMD water unless another continuum is named, on B3LYP-D4's structures, which a learned potential proposed, and with B3LYP-D4's vibrations. Any CCSD(T) is Psi4 1.11's DLPNO, with MP2's correction to the basis limit and ωB97M-V's solvation. The separate reactants are the cluster alone, and the etchant with its waters, each at 1 mol/L but for water, which is pure. Every method's barrier is along the path whose top is the lowest found by ωB97M-V, though it may start from a minimum beside that path, and every method's highest free energy is on that same path, which needn't be the lowest by the other methods. These calculations missed their check against measurements. ωB97M-V's barriers are 13 kJ/mol (17%) off on average for molecules in water, and order 49 of 53 clearly different pairs rightly, but its differences are about as far off as the measured ones are large. Against films' etch rates it's 27 kJ/mol (30%) off for Si, Ge and their compounds, and 44 (54%) too low for metals' oxides. It orders only 24 of 35 clear pairs of films rightly, and wrongly makes nitride faster than silica in dilute HF, and Ge slower than Si in H₂O₂.", "Water's own path also runs in such a bath, so a barrier above water's doesn't mean that this etchant slows the step.", "The etchant's parts start together, and the cost of bringing them together from a dilute bath is left out."], "members": [{"member": "SiH₃–SiH₃", "note": "Associative. Its zero leaves out the coming together of C₄H₁₂N⁺ and OH⁻ from a dilute bath, whose free energy is +6 kJ/mol by ωB97M-V at 1 mol/L, from three waters round each.", "ωB97M-V": 41.6, "PBE0-D3(BJ)": 44.4, "r²SCAN-D4": 43.3, "LC-ωPBE-D3(BJ)": 46.0, "ωB97M-V in C-PCM": 36.5}, {"member": "SiH₃–GeH₃", "note": "Associative. Its zero leaves out the coming together of C₄H₁₂N⁺ and OH⁻ from a dilute bath, whose free energy is +6 kJ/mol by ωB97M-V at 1 mol/L, from three waters round each.", "ωB97M-V": 45.9, "PBE0-D3(BJ)": 47.8, "r²SCAN-D4": 47.4, "LC-ωPBE-D3(BJ)": 49.6, "ωB97M-V in C-PCM": 39.2}, {"member": "GeH₃–SiH₃", "note": "Direct. Its zero leaves out the coming together of C₄H₁₂N⁺ and OH⁻ from a dilute bath, whose free energy is +6 kJ/mol by ωB97M-V at 1 mol/L, from three waters round each.", "ωB97M-V": 108.3, "PBE0-D3(BJ)": 104.7, "r²SCAN-D4": 109.9, "LC-ωPBE-D3(BJ)": 116.9, "ωB97M-V in C-PCM": 100.8}, {"member": "GeH₃–GeH₃", "note": "Direct. Its zero leaves out the coming together of C₄H₁₂N⁺ and OH⁻ from a dilute bath, whose free energy is +6 kJ/mol by ωB97M-V at 1 mol/L, from three waters round each. Its record lists a doubt.", "ωB97M-V": 99.8, "PBE0-D3(BJ)": 96.1, "r²SCAN-D4": 89.5, "LC-ωPBE-D3(BJ)": 106.5, "ωB97M-V in C-PCM": 89.5}], "agreement": {"margin": 4.0, "all methods": {"on_each_member's_sign": {"agree": 4, "disagree": 0}, "on_each_pair's_order": {"agree": 5, "disagree": 0, "too_close_to_tell": 1}}, "PBE0-D3(BJ) against ωB97M-V": {"on_each_member's_sign": {"agree": 4, "disagree": 0}, "on_each_pair's_order": {"agree": 5, "disagree": 0, "too_close_to_tell": 1}, "mean_difference": -0.65, "mean_absolute_difference_as_percent_of_the_mean_size": 4.1, "mean_absolute_difference_in_changes_between_members_as_percent_of_their_mean_size": 9.8}, "r²SCAN-D4 against ωB97M-V": {"on_each_member's_sign": {"agree": 4, "disagree": 0}, "on_each_pair's_order": {"agree": 6, "disagree": 0}, "mean_difference": -1.37, "mean_absolute_difference_as_percent_of_the_mean_size": 5.1, "mean_absolute_difference_in_changes_between_members_as_percent_of_their_mean_size": 14.2}, "LC-ωPBE-D3(BJ) against ωB97M-V": {"on_each_member's_sign": {"agree": 4, "disagree": 0}, "on_each_pair's_order": {"agree": 5, "disagree": 0, "too_close_to_tell": 1}, "mean_difference": 5.85, "mean_absolute_difference_as_percent_of_the_mean_size": 7.9, "mean_absolute_difference_in_changes_between_members_as_percent_of_their_mean_size": 6.7}, "ωB97M-V in C-PCM against ωB97M-V": {"on_each_member's_sign": {"agree": 4, "disagree": 0}, "on_each_pair's_order": {"agree": 5, "disagree": 0, "too_close_to_tell": 1}, "mean_difference": -7.4, "mean_absolute_difference_as_percent_of_the_mean_size": 10.0, "mean_absolute_difference_in_changes_between_members_as_percent_of_their_mean_size": 6.5}}}, {"quantity": "the path's highest free energy above the separate reactants at 25 °C, in kJ/mol", "methods_and_checks": ["Each cluster is a free molecule, whose name gives the bond that breaks after a dash, or as atoms 1 and 2 of its SMILES, and one step's rate isn't a film's etch rate. The functionals' values are def2-TZVPD single points by PySCF 2.15.1, in SMD water unless another continuum is named, on B3LYP-D4's structures, which a learned potential proposed, and with B3LYP-D4's vibrations. Any CCSD(T) is Psi4 1.11's DLPNO, with MP2's correction to the basis limit and ωB97M-V's solvation. The separate reactants are the cluster alone, and the etchant with its waters, each at 1 mol/L but for water, which is pure. Every method's barrier is along the path whose top is the lowest found by ωB97M-V, though it may start from a minimum beside that path, and every method's highest free energy is on that same path, which needn't be the lowest by the other methods. These calculations missed their check against measurements. ωB97M-V's barriers are 13 kJ/mol (17%) off on average for molecules in water, and order 49 of 53 clearly different pairs rightly, but its differences are about as far off as the measured ones are large. Against films' etch rates it's 27 kJ/mol (30%) off for Si, Ge and their compounds, and 44 (54%) too low for metals' oxides. It orders only 24 of 35 clear pairs of films rightly, and wrongly makes nitride faster than silica in dilute HF, and Ge slower than Si in H₂O₂.", "Water's own path also runs in such a bath, so a barrier above water's doesn't mean that this etchant slows the step.", "The etchant's parts start together, and the cost of bringing them together from a dilute bath is left out."], "members": [{"member": "SiH₃–SiH₃", "ωB97M-V": 41.6, "PBE0-D3(BJ)": 44.4, "r²SCAN-D4": 43.3, "LC-ωPBE-D3(BJ)": 46.0, "ωB97M-V in C-PCM": 36.5}, {"member": "SiH₃–GeH₃", "ωB97M-V": 45.9, "PBE0-D3(BJ)": 47.8, "r²SCAN-D4": 47.4, "LC-ωPBE-D3(BJ)": 49.6, "ωB97M-V in C-PCM": 39.2}, {"member": "GeH₃–SiH₃", "ωB97M-V": 108.3, "PBE0-D3(BJ)": 104.7, "r²SCAN-D4": 109.9, "LC-ωPBE-D3(BJ)": 116.9, "ωB97M-V in C-PCM": 100.8}, {"member": "GeH₃–GeH₃", "ωB97M-V": 99.8, "PBE0-D3(BJ)": 96.1, "r²SCAN-D4": 89.5, "LC-ωPBE-D3(BJ)": 106.5, "ωB97M-V in C-PCM": 89.5}], "agreement": {"margin": 4.0, "all methods": {"on_each_member's_sign": {"agree": 4, "disagree": 0}, "on_each_pair's_order": {"agree": 5, "disagree": 0, "too_close_to_tell": 1}}, "PBE0-D3(BJ) against ωB97M-V": {"on_each_member's_sign": {"agree": 4, "disagree": 0}, "on_each_pair's_order": {"agree": 5, "disagree": 0, "too_close_to_tell": 1}, "mean_difference": -0.65, "mean_absolute_difference_as_percent_of_the_mean_size": 4.1, "mean_absolute_difference_in_changes_between_members_as_percent_of_their_mean_size": 9.8}, "r²SCAN-D4 against ωB97M-V": {"on_each_member's_sign": {"agree": 4, "disagree": 0}, "on_each_pair's_order": {"agree": 6, "disagree": 0}, "mean_difference": -1.37, "mean_absolute_difference_as_percent_of_the_mean_size": 5.1, "mean_absolute_difference_in_changes_between_members_as_percent_of_their_mean_size": 14.2}, "LC-ωPBE-D3(BJ) against ωB97M-V": {"on_each_member's_sign": {"agree": 4, "disagree": 0}, "on_each_pair's_order": {"agree": 5, "disagree": 0, "too_close_to_tell": 1}, "mean_difference": 5.85, "mean_absolute_difference_as_percent_of_the_mean_size": 7.9, "mean_absolute_difference_in_changes_between_members_as_percent_of_their_mean_size": 6.7}, "ωB97M-V in C-PCM against ωB97M-V": {"on_each_member's_sign": {"agree": 4, "disagree": 0}, "on_each_pair's_order": {"agree": 5, "disagree": 0, "too_close_to_tell": 1}, "mean_difference": -7.4, "mean_absolute_difference_as_percent_of_the_mean_size": 10.0, "mean_absolute_difference_in_changes_between_members_as_percent_of_their_mean_size": 6.5}}}]}